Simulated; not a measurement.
{"formula": "CaPtAl2Si", "space_group": "I4mm", "property": "orbital make-up of the electronic states", "method": {"name": "r²SCAN, with Löwdin's projections of the states", "program": "our DFT code", "known_error": "In our tests on 61 crystals, our DFT code and VASP agreed within 0.05 eV on a centre and 1 point on a share nine times in ten, but another choice of orbitals often changes a share by 10 to 60% of itself, and typically moves a centre by 0.1 eV, or by 0.3 for an early metal's d and 0.7 for a metal's p."}, "notes": ["Our DFT code projects the states on free atoms' orbitals, made orthogonal by Löwdin's method, and our own script averages over energy, so counts and shares are approximate.", "A shell's centre is the mean energy of the middle 80% of its filled states, over all its element's atoms, and its marks are the means around their 10% and 90% points. Its count includes its share of the bonds, so a formally empty shell has one too.", "Energies are from the Fermi level, and states are counted down to −12 eV, or −17 for Al 3p and Si 3p. A shell may have gaps between its marks, so its centre is a mean and needn't be a level. Weight in a distant band can pull a mark far out, and the centre too.", "Densities of states are of both spins, and are converged to about 5%, except beside narrow peaks and in dips. Those at the Fermi level are averaged over about 0.1 eV, so beside a steep edge they take in its tail.", "The rest of the states lies in shells that aren't named, such as most elements' outer s, or in no orbital, as between the atoms. Most metals' empty p shells aren't projected on, so their neighbours' counts and shares take in part of that weight.", "The empty d shell of Ca is projected on for the shares, and not for the counts.", "The d shell of Ca is wide enough to take in part of the neighbours' states, so its weight at the Fermi level can be too high.", "These states are calculated without spin–orbit coupling, which would split Pt 5d."], "values": {"filled_shells": {"Pt 5d": {"electrons_per_atom": 9.1, "centre_eV": -4.12, "lower_mark_eV": -5.4, "upper_mark_eV": -2.4}, "Al 3p": {"electrons_per_atom": 2.2, "centre_eV": -4.07, "lower_mark_eV": -8.7, "upper_mark_eV": -0.8}, "Si 3p": {"electrons_per_atom": 3.4, "centre_eV": -3.09, "lower_mark_eV": -6.4, "upper_mark_eV": -0.8}}, "states_at_the_fermi_level_per_eV_per_atom": 0.26, "mean_states_per_eV_per_atom_in_ranges_from_the_fermi_level": {"−1.5 to 0 eV": 0.36, "−0.3 to 0 eV": 0.3, "0 to 0.3 eV": 0.25, "0 to 1.5 eV": 0.27}, "shares_at_the_fermi_level_percent": {"Al 3p": 34, "Si 3p": 19, "Ca 3d": 16, "Pt 5d": 13, "the rest": 19}, "states_at_the_fermi_level_per_eV_per_atom_of_its_element": {"Ca 3d": 0.21, "Pt 5d": 0.17, "Al 3p": 0.22, "Si 3p": 0.24}}, "structure": {"cell": {"a": 4.094, "c": 11.035}, "sites": [["Ca", "2a", 0, 0, 0], ["Pt", "2a", 0, 0, 0.3754], ["Al", "4b", 0, 0.5, 0.247], ["Si", "2a", 0, 0, 0.5967]], "relaxed_in": "r²SCAN", "starting_structure": "a guess, made by putting other elements into another crystal's structure, and relaxing or resizing it with learned potentials"}, "ground_state": {"method": "r²SCAN", "program": "our DFT code", "energy_above_hull_meV_per_atom": 0, "magnetic_order": "none"}, "notes_on_the_results": {"notes": ["Within 1.5 eV of the Fermi level the density of states, per eV and atom and averaged over about 0.1 eV, is highest (0.47) at −1.40 eV. Within 1.5 eV of the Fermi level it is lowest (0.24) at +0.95 eV."]}, "run_times": {"this_property": ["Our DFT code, r²SCAN single point with density of states, 2 runs (5 atoms, 9×9×9 k-mesh, 17×17×17 k-mesh for the density of states): 43 to 44 s each on 4 vCPUs (AMD EPYC).", "Of these, the runs added for the analysis of the shells (methods run: r²SCAN) used 2.9 vCPU-minutes.", "Of these, the runs added for the analysis of the Fermi level (methods run: r²SCAN) used 2.9 vCPU-minutes.", "A calculation may also rest on runs that weren't added for it."]}}